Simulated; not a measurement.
{"formula": "Rb3P2Cl9", "space_group": "P-3m1", "property": "Bader charges", "method": {"name": "r²SCAN+rVV10, with Bader's analysis of the density", "program": "our DFT code", "known_error": "In our tests on over 100 crystals, our DFT code's and VASP's mean charges of an element differed by 0.01 e in the median, and by about 0.3 e at most, in perchlorates, where our DFT code's match a calculation with all the electrons."}, "notes": ["Sites are numbered by element in the order of the structure's list, and are given only where an element's atoms differ by 0.05 e or more.", "A Bader charge is not an oxidation state: in a salt it's usually smaller, and in an alloy it also counts how the atoms share the space.", "Our own script averages the atoms' charges, and gives any maximum of the density on a bond between two like atoms of a non-metal or metalloid to those atoms.", "The remaining notes are on the crystal's structure and ground state.", "The gap of a halide in r²SCAN+rVV10 is typically 25 to 35% too narrow, by our tests."], "values": {"mean_charges_e": {"Rb": 0.88, "P": 1.26, "Cl": -0.57}, "charges_of_unlike_sites_e": {"Cl1": -0.63, "Cl2": -0.55}, "mean_basin_volumes_Å3": {"Rb": 27.2, "P": 12.1, "Cl": 29.4}}, "structure": {"cell": {"a": 7.062, "c": 8.585}, "sites": [["Rb", "1a", 0, 0, 0], ["Rb", "2d", "1/3", "2/3", 0.3143], ["P", "2d", "1/3", "2/3", 0.8072], ["Cl", "3e", 0.5, 0, 0], ["Cl", "6i", 0.1799, 0.8201, 0.6671]], "relaxed_in": "r²SCAN+rVV10", "starting_structure": "a guess, made by putting other elements into a structure that a learned potential had relaxed, and scaling its cell"}, "ground_state": {"method": "r²SCAN+rVV10", "program": "our DFT code", "energy_above_hull_meV_per_atom": 7, "magnetic_order": "none"}, "run_times": {"this_property": ["Our DFT code, r²SCAN+rVV10 single point with Bader charges (14 atoms, 135 k-points): 28 s on 4 vCPUs (Intel Xeon)."]}}